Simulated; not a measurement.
{"material": "amorphous Si₇₇Al₂₃ oxynitride with 40% N", "family": "silicate, aluminate and oxynitride glasses", "design": {"Al": 23, "Mg": 0, "Sr": 0, "La": 0, "Y": 0, "Sc": 0, "Ta": 0, "Ti": 0, "nitrogen": 40}, "nominal_atomic_percent": {"Si": 29.95, "Al": 8.95, "O": 36.66, "N": 24.44}, "method": "One small cell of this glass, which a learned potential quenched from the melt. r²SCAN in the DFT code relaxed the atoms without spin, in a cell whose volume the potential had set, and HSE06 was run on the result. A gap lies between a cell's highest filled and lowest empty levels at Γ, so tail and defect states count. The formation energy is from the elements' crystals and O₂ and N₂ molecules, with no correction. The quench is many orders of magnitude faster than any real melt's, and the glass has no hydrogen or pores, so a deposited film may be denser or lighter. This composition may crystallise, unmix or lose nitrogen when it is really melted.", "check_against_measurements": "None of these values has been checked against measurements.", "atoms_in_the_cell": {"Al": 7, "N": 19, "O": 28, "Si": 23}, "shows_crystalline_order": false, "formation_energy_ev_per_atom": -2.114, "r2scan_gap_ev": 3.804, "hse06_gap_ev": 4.756, "relaxation": {"converged": true, "steps": 6, "energy_change_ev": -0.091, "largest_force_left_ev_per_angstrom": 0.028}, "structure_from_the_learned_potential": {"cubic_cell_side_angstrom": 9.819, "positions_angstrom": {"Al": [[1.615, 8.048, 3.14], [5.434, 3.665, 1.604], [1.667, 6.59, 5.981], [7.396, 6.704, 3.676], [1.279, 7.682, 9.365], [1.374, 1.18, 6.225], [9.416, 9.729, 1.089]], "N": [[3.773, 4.65, 4.895], [4.479, 5.779, 8.767], [5.777, 7.612, 0.563], [9.598, 0.538, 5.414], [1.568, 6.17, 7.947], [5.874, 0.641, 0.204], [8.58, 1.825, 0.586], [0.929, 9.418, 9.701], [9.418, 6.568, 9.671], [2.403, 4.705, 0.399], [6.117, 3.523, 9.654], [1.044, 5.061, 5.158], [1.409, 2.237, 0.592], [4.474, 8.611, 8.125], [4.954, 9.356, 5.374], [7.935, 8.732, 0.845], [2.92, 7.412, 0.366], [1.044, 6.573, 2.137], [9.245, 4.125, 1.464]], "O": [[0.869, 7.882, 4.827], [5.777, 9.308, 2.731], [9.679, 3.974, 8.652], [0.285, 9.301, 2.84], [8.083, 8.209, 4.243], [3.373, 1.044, 9.076], [5.689, 1.061, 7.501], [3.29, 7.245, 5.994], [5.788, 4.365, 6.991], [7.927, 6.371, 1.922], [2.514, 9.705, 6.497], [5.516, 6.985, 4.008], [3.225, 3.901, 7.469], [1.028, 1.621, 7.878], [8.154, 5.351, 4.408], [7.032, 1.355, 5.197], [6.744, 2.505, 2.021], [1.957, 2.478, 5.213], [3.276, 8.512, 3.344], [4.667, 2.356, 5.646], [8.857, 2.184, 3.474], [7.117, 5.926, 8.986], [8.849, 3.233, 5.836], [1.947, 3.723, 2.899], [3.982, 2.777, 1.655], [3.557, 5.976, 2.601], [8.956, 5.713, 6.877], [5.766, 4.753, 2.901]], "Si": [[4.621, 5.53, 3.702], [6.816, 2.042, 0.288], [2.486, 3.273, 1.419], [9.465, 8.992, 4.434], [1.734, 1.011, 9.19], [9.748, 5.563, 8.281], [7.495, 7.104, 0.332], [9.807, 3.066, 0.158], [4.424, 7.387, 9.367], [8.569, 1.837, 5.059], [5.929, 4.855, 8.575], [4.803, 8.61, 3.836], [9.204, 4.806, 5.497], [2.131, 3.909, 4.524], [5.604, 1.061, 5.868], [2.529, 6.126, 1.383], [6.305, 9.112, 1.188], [4.398, 3.819, 6.28], [3.76, 8.702, 6.513], [2.913, 5.093, 8.569], [4.802, 0.391, 8.693], [8.37, 2.824, 2.128], [9.485, 5.839, 1.476]]}}, "structure_relaxed_by_dft": {"cubic_cell_side_angstrom": 9.819, "positions_angstrom": {"Al": [[1.609, 8.048, 3.141], [5.448, 3.694, 1.624], [1.691, 6.58, 5.971], [7.398, 6.69, 3.679], [1.278, 7.691, 9.346], [1.382, 1.177, 6.215], [9.431, 9.729, 1.045]], "N": [[3.773, 4.642, 4.872], [4.469, 5.783, 8.782], [5.767, 7.607, 0.589], [9.593, 0.535, 5.411], [1.561, 6.186, 7.925], [5.87, 0.643, 0.208], [8.582, 1.818, 0.591], [0.922, 9.427, 9.645], [9.434, 6.561, 9.682], [2.366, 4.706, 0.386], [6.131, 3.549, 9.656], [1.041, 5.05, 5.168], [1.404, 2.219, 0.6], [4.449, 8.611, 8.146], [4.928, 9.369, 5.38], [7.934, 8.732, 0.863], [2.9, 7.409, 0.373], [1.05, 6.546, 2.187], [9.247, 4.114, 1.463]], "O": [[0.876, 7.886, 4.829], [5.771, 9.321, 2.737], [9.691, 3.964, 8.65], [0.287, 9.287, 2.833], [8.089, 8.195, 4.233], [3.378, 1.064, 9.055], [5.689, 1.057, 7.507], [3.31, 7.231, 6.007], [5.787, 4.378, 6.991], [7.94, 6.361, 1.92], [2.494, 9.68, 6.515], [5.511, 6.99, 3.991], [3.222, 3.927, 7.465], [1.057, 1.654, 7.861], [8.168, 5.351, 4.426], [7.016, 1.38, 5.198], [6.743, 2.497, 2.014], [1.956, 2.474, 5.195], [3.283, 8.469, 3.345], [4.65, 2.36, 5.669], [8.853, 2.194, 3.484], [7.113, 5.944, 8.982], [8.856, 3.224, 5.841], [1.929, 3.723, 2.89], [3.981, 2.835, 1.634], [3.616, 5.902, 2.524], [8.954, 5.712, 6.892], [5.83, 4.767, 2.931]], "Si": [[4.63, 5.526, 3.693], [6.803, 2.053, 0.29], [2.47, 3.282, 1.413], [9.47, 8.985, 4.435], [1.744, 1.022, 9.167], [9.759, 5.551, 8.289], [7.489, 7.107, 0.341], [9.806, 3.058, 0.157], [4.416, 7.385, 9.384], [8.561, 1.83, 5.066], [5.919, 4.877, 8.57], [4.805, 8.618, 3.845], [9.207, 4.799, 5.521], [2.127, 3.907, 4.511], [5.594, 1.065, 5.88], [2.512, 6.117, 1.381], [6.298, 9.109, 1.191], [4.394, 3.834, 6.284], [3.753, 8.691, 6.529], [2.895, 5.112, 8.564], [4.797, 0.391, 8.694], [8.374, 2.815, 2.127], [9.498, 5.829, 1.487]]}}, "run_times": ["a learned potential's quench at 7 K/ps in LAMMPS, 4 melts to a run, 4 runs (401 atoms): 4,968 to 5,051 s each on 4 vCPUs (AMD EPYC).", "a learned potential's quench of 6 small cells in LAMMPS (77 atoms): 232 s on 4 vCPUs (AMD EPYC).", "r²SCAN relaxation, 6 runs (77 to 80 atoms): 21 to 58 s each on 16 vCPUs (AMD EPYC, Intel Xeon).", "r²SCAN single point, 6 runs (77 to 80 atoms): 4 to 18 s each on 16 vCPUs (AMD EPYC, Intel Xeon).", "HSE06 single point, 6 runs (77 to 80 atoms): 36 to 91 s each on 16 vCPUs (AMD EPYC, Intel Xeon)."]}